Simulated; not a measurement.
{"material": "amorphous Si₆₂Sc₂₂Al₁₁Ta₅ oxide", "family": "silicate, aluminate and oxynitride glasses", "design": {"Al": 11, "Mg": 0, "Sr": 0, "La": 0, "Y": 0, "Sc": 22, "Ta": 5, "Ti": 0, "nitrogen": 0}, "nominal_atomic_percent": {"Si": 21.68, "Sc": 7.69, "Al": 3.85, "Ta": 1.75, "O": 65.03}, "method": "One small cell of this glass, which a learned potential quenched from the melt. r²SCAN in the DFT code relaxed the atoms without spin, in a cell whose volume the potential had set, and HSE06 was run on the result. A gap lies between a cell's highest filled and lowest empty levels at Γ, so tail and defect states count. The formation energy is from the elements' crystals and O₂ and N₂ molecules, with no correction. The quench is many orders of magnitude faster than any real melt's, and the glass has no hydrogen or pores, so a deposited film may be denser or lighter. This composition may crystallise or unmix when it is really melted.", "check_against_measurements": "None of these values has been checked against measurements.", "atoms_in_the_cell": {"Al": 3, "O": 52, "Sc": 6, "Si": 18, "Ta": 1}, "shows_crystalline_order": false, "formation_energy_ev_per_atom": -3.047, "r2scan_gap_ev": 4.3, "hse06_gap_ev": 5.592, "relaxation": {"converged": true, "steps": 6, "energy_change_ev": -0.138, "largest_force_left_ev_per_angstrom": 0.048}, "structure_from_the_learned_potential": {"cubic_cell_side_angstrom": 10.446, "positions_angstrom": {"Al": [[8.262, 7.212, 8.125], [10.168, 7.522, 2.407], [6.578, 0.706, 1.04]], "O": [[5.998, 9.754, 5.18], [7.185, 3.434, 8.431], [5.298, 5.199, 10.405], [9.256, 8.034, 0.8], [5.12, 0.115, 0.3], [1.376, 7.074, 2.025], [1.2, 4.063, 7.761], [0.955, 2.194, 2.156], [10.024, 2.613, 9.676], [1.135, 0.367, 7.687], [3.012, 1.578, 6.26], [8.093, 4.6, 0.246], [4.894, 4.603, 4.057], [3.12, 8.987, 1.283], [3.71, 3.637, 8.657], [3.274, 1.025, 1.954], [3.676, 8.558, 7.045], [8.201, 0.089, 0.462], [3.344, 4.085, 6.144], [8.97, 6.074, 1.958], [5.108, 6.699, 5.641], [6.574, 4.459, 6.109], [6.903, 7.077, 0.403], [4.023, 6.788, 2.394], [9.111, 3.836, 6.906], [0.532, 2.41, 5.812], [0.764, 7.967, 5.537], [1.939, 8.432, 8.889], [6.665, 6.519, 8.364], [8.45, 8.804, 8.799], [9.123, 4.112, 4.006], [7.331, 1.886, 6.29], [6.492, 2.498, 0.621], [0.525, 5.277, 5.632], [7.055, 4.439, 2.464], [2.671, 8.575, 3.854], [5.134, 2.124, 4.908], [9.079, 6.846, 6.669], [3.344, 3.632, 1.594], [8.556, 1.032, 4.246], [7.137, 6.114, 4.204], [0.114, 9.083, 3.163], [2.696, 2.709, 3.966], [1.2, 0.086, 5.039], [4.449, 7.52, 9.423], [2.565, 0.352, 9.943], [2.848, 6.098, 7.905], [9.557, 6.682, 4.008], [8.802, 2.488, 1.815], [6.394, 0.743, 2.747], [0.083, 10.019, 9.978], [9.159, 6.252, 9.4]], "Sc": [[9.842, 2.339, 3.678], [9.182, 4.145, 9.019], [10.148, 1.454, 0.655], [4.719, 4.974, 2.138], [4.485, 8.451, 5.31], [5.438, 3.457, 9.478]], "Si": [[7.469, 3.362, 6.827], [5.865, 5.447, 5.013], [0.259, 3.918, 6.438], [2.592, 2.441, 2.366], [8.396, 6.394, 0.433], [2.824, 4.496, 7.641], [3.589, 10.433, 0.75], [7.625, 3.46, 1.335], [1.488, 9.973, 9.049], [1.141, 9.058, 4.385], [1.495, 1.082, 6.271], [5.776, 6.623, 9.709], [3.682, 2.738, 5.259], [9.018, 9.297, 10.197], [2.784, 7.788, 2.313], [3.263, 7.632, 8.28], [10.173, 6.713, 5.524], [8.344, 5.393, 3.399]], "Ta": [[6.661, 0.936, 4.608]]}}, "structure_relaxed_by_dft": {"cubic_cell_side_angstrom": 10.446, "positions_angstrom": {"Al": [[8.286, 7.22, 8.126], [10.172, 7.506, 2.416], [6.575, 0.709, 1.056]], "O": [[6.038, 9.75, 5.176], [7.162, 3.479, 8.403], [5.291, 5.218, 10.356], [9.253, 8.037, 0.81], [5.132, 0.095, 0.296], [1.38, 7.059, 2.048], [1.235, 4.026, 7.751], [0.958, 2.162, 2.144], [10.04, 2.654, 9.693], [1.121, 0.341, 7.71], [2.977, 1.568, 6.294], [8.048, 4.605, 0.241], [4.916, 4.648, 4.023], [3.116, 8.974, 1.268], [3.755, 3.636, 8.606], [3.29, 1.019, 1.956], [3.641, 8.588, 7.026], [8.21, 0.093, 0.477], [3.342, 4.081, 6.102], [8.989, 6.049, 1.946], [5.106, 6.72, 5.644], [6.596, 4.508, 6.076], [6.9, 7.088, 0.385], [4.039, 6.814, 2.398], [9.124, 3.86, 6.955], [0.487, 2.38, 5.825], [0.79, 7.917, 5.521], [1.931, 8.417, 8.898], [6.672, 6.562, 8.335], [8.468, 8.81, 8.818], [9.085, 4.093, 4.044], [7.334, 1.931, 6.246], [6.507, 2.5, 0.615], [0.527, 5.243, 5.643], [7.071, 4.424, 2.497], [2.685, 8.594, 3.856], [5.094, 2.093, 4.927], [9.101, 6.836, 6.671], [3.344, 3.623, 1.607], [8.555, 1.005, 4.225], [7.147, 6.171, 4.18], [0.102, 9.062, 3.182], [2.672, 2.677, 3.969], [1.201, 0.052, 5.066], [4.454, 7.539, 9.393], [2.573, 0.345, 9.946], [2.865, 6.098, 7.866], [9.566, 6.651, 4.01], [8.815, 2.493, 1.816], [6.365, 0.783, 2.761], [0.091, 10.035, 10.017], [9.165, 6.248, 9.419]], "Sc": [[9.821, 2.313, 3.7], [9.122, 4.15, 9.04], [10.143, 1.481, 0.658], [4.69, 4.993, 2.138], [4.489, 8.465, 5.31], [5.429, 3.471, 9.494]], "Si": [[7.467, 3.394, 6.798], [5.883, 5.497, 4.984], [0.255, 3.89, 6.461], [2.586, 2.423, 2.366], [8.393, 6.405, 0.438], [2.848, 4.492, 7.605], [3.593, 10.425, 0.756], [7.623, 3.463, 1.345], [1.488, 9.961, 9.072], [1.147, 9.033, 4.391], [1.467, 1.055, 6.295], [5.783, 6.641, 9.676], [3.649, 2.698, 5.266], [9.026, 9.308, 10.212], [2.785, 7.789, 2.319], [3.259, 7.639, 8.259], [10.187, 6.681, 5.523], [8.341, 5.391, 3.413]], "Ta": [[6.655, 0.938, 4.612]]}}, "run_times": ["a learned potential's quench at 7 K/ps in LAMMPS, 4 melts to a run, 4 runs (398 to 403 atoms): 3,270 to 4,463 s each on 4 vCPUs (AMD EPYC).", "a learned potential's quench of 6 small cells in LAMMPS (80 atoms): 206 s on 4 vCPUs (AMD EPYC).", "r²SCAN relaxation, 6 runs (77 to 83 atoms): 21 to 101 s each on 16 vCPUs (AMD EPYC, Intel Xeon).", "r²SCAN single point, 6 runs (77 to 83 atoms): 4 to 25 s each on 16 vCPUs (AMD EPYC, Intel Xeon).", "HSE06 single point, 6 runs (77 to 83 atoms): 15 to 41 s each on 16 vCPUs (AMD EPYC, Intel Xeon)."]}